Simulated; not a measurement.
{"formula": "Ag2ScO4", "space_group": "C2/c", "property": "band gap", "method": {"name": "HSE06, without phonons or spin–orbit coupling", "program": "dft", "known_error": "We have no test on such magnets, and in our tests on 44 magnetic insulators of 3d metals HSE06 missed the measured gap by 0.7 eV on average."}, "notes": ["Whether the gap is direct is judged in the zone of the magnetic cell, which is twice as large as the crystal's primitive cell and folds its bands.", "The remaining notes are on the crystal's structure and ground state.", "r²SCAN can choose the wrong magnetic order, or give one to a crystal that really has none."], "structure": {"cell": {"a": 7.904, "b": 9.799, "c": 5.687, "beta": 132.78}, "sites": [["Ag", "4a", 0, 0, 0], ["Ag", "4c", 0.25, 0.25, 0], ["Sc", "4e", 0, 0.3729, 0.25], ["O", "8f", 0.1694, 0.4296, 0.079], ["O", "8f", 0.1783, 0.1846, 0.2573]], "relaxed_in": "r²SCAN", "starting_structure": "a guess, made by putting other elements into another crystal's structure, and relaxing or resizing it with learned potentials"}, "values": {"band_gap_eV": 1.46, "gap_type": "indirect", "least_direct_gap_eV": 1.54, "sizes_of_the_largest_moments_within_atomic_spheres_μB": {"Ag": 0.44, "O": 0.15}}, "ground_state": {"method": "r²SCAN", "program": "dft", "energy_above_hull_meV_per_atom": 98, "band_gap_eV": 0.35, "magnetic_order": "antiferromagnetic"}, "run_times": {"this_property": ["HSE06 single point with band energies (28 atoms, 24 k-points, bands at 8 k-points, spin-polarised): 1.9 min on 16 vCPUs (AMD EPYC)."]}}